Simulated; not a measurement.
{"series": "The ideal strength of C11b crystals in shear on (0 0 1) along [1 0 0]", "what_changes": "the crystal", "about": "These values are gathered from the members' own records, and the series may have further members that aren't given here. A pair of members is compared in the methods that have both. The methods disagree on it if two put it in opposite orders, each by more than any stated margin, and it's otherwise too close to tell if one is within that margin. Signs are counted likewise. A percentage is null where the mean size is within the margin. Agreement between methods doesn't show that they're right.", "quantities": [{"quantity": "the peak stress, in GPa", "methods_and_checks": ["The ideal strength is the first peak of the true stress against the engineering strain, along a path that keeps the cell's periodicity and the symmetry that the load leaves. It is an upper bound for a crystal with no defects, and real ones usually fail far below it. Each functional followed its own path in VASP 6.6.1 (a patched build). On the cases calculated so far, the main method missed its check against published measurements, most of them taken from abstracts or at second hand: a crystal's lowest limit in shear differed from the stress at an indenter's first pop-in by 38% (1.9 GPa) at the median of 22 crystals, and was the higher in 12, and the order was right in 83% of the pairs whose measurements differ by over 30%."], "members": [{"member": "C11b MoSi2", "r2SCAN": 37.0, "PBEsol": 36.4, "RPBE": 33.0}, {"member": "C11b WSi2", "note": "In r²SCAN the path becomes unstable at about 21.7% strain and 38.9 GPa, which is 95% of its highest stress, by a soft phonon at q = (0, 0.5, -0.5). Beyond that the crystal would leave this path. It may fail there, or turn into a less symmetric form that carries more, which wasn't followed.", "r2SCAN": 41.0, "PBEsol": 39.6, "RPBE": 36.1}], "agreement": {"margin": 0.2, "all methods": {"on_each_member's_sign": {"agree": 2, "disagree": 0}, "on_each_pair's_order": {"agree": 1, "disagree": 0}}, "PBEsol against r2SCAN": {"on_each_member's_sign": {"agree": 2, "disagree": 0}, "on_each_pair's_order": {"agree": 1, "disagree": 0}, "mean_difference": -1.0, "mean_absolute_difference_as_percent_of_the_mean_size": 2.6, "mean_absolute_difference_in_changes_between_members_as_percent_of_their_mean_size": 20.0}, "RPBE against r2SCAN": {"on_each_member's_sign": {"agree": 2, "disagree": 0}, "on_each_pair's_order": {"agree": 1, "disagree": 0}, "mean_difference": -4.45, "mean_absolute_difference_as_percent_of_the_mean_size": 11.4, "mean_absolute_difference_in_changes_between_members_as_percent_of_their_mean_size": 22.5}}}, {"quantity": "the strain at the peak, in per cent", "methods_and_checks": ["The ideal strength is the first peak of the true stress against the engineering strain, along a path that keeps the cell's periodicity and the symmetry that the load leaves. It is an upper bound for a crystal with no defects, and real ones usually fail far below it. Each functional followed its own path in VASP 6.6.1 (a patched build). On the cases calculated so far, the main method missed its check against published measurements, most of them taken from abstracts or at second hand: a crystal's lowest limit in shear differed from the stress at an indenter's first pop-in by 38% (1.9 GPa) at the median of 22 crystals, and was the higher in 12, and the order was right in 83% of the pairs whose measurements differ by over 30%."], "members": [{"member": "C11b MoSi2", "r2SCAN": 23.9, "PBEsol": 24.5, "RPBE": 23.4}, {"member": "C11b WSi2", "note": "In r²SCAN the path becomes unstable at about 21.7% strain and 38.9 GPa, which is 95% of its highest stress, by a soft phonon at q = (0, 0.5, -0.5). Beyond that the crystal would leave this path. It may fail there, or turn into a less symmetric form that carries more, which wasn't followed.", "r2SCAN": 24.5, "PBEsol": 25.5, "RPBE": 25.4}], "agreement": {"margin": 2.0, "all methods": {"on_each_member's_sign": {"agree": 2, "disagree": 0}, "on_each_pair's_order": {"agree": 0, "disagree": 0, "too_close_to_tell": 1}}, "PBEsol against r2SCAN": {"on_each_member's_sign": {"agree": 2, "disagree": 0}, "on_each_pair's_order": {"agree": 0, "disagree": 0, "too_close_to_tell": 1}, "mean_difference": 0.8, "mean_absolute_difference_as_percent_of_the_mean_size": 3.3, "mean_absolute_difference_in_changes_between_members_as_percent_of_their_mean_size": null}, "RPBE against r2SCAN": {"on_each_member's_sign": {"agree": 2, "disagree": 0}, "on_each_pair's_order": {"agree": 0, "disagree": 0, "too_close_to_tell": 1}, "mean_difference": 0.2, "mean_absolute_difference_as_percent_of_the_mean_size": 2.9, "mean_absolute_difference_in_changes_between_members_as_percent_of_their_mean_size": null}}}]}